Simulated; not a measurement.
{"material": "P-3m1 Ge₂Sb₂Te₅(0001) on P6₃mc CdS(0001)A", "family": "junctions of semiconductors and insulators", "design": {"substrate": "CdS", "film": "Ge2Sb2Te5", "fit": 1}, "method": "One abrupt interface between two stoichiometric slabs in vacuum, at 0 K, with the film strained to the substrate. Indices are on the axes of each space group's standard setting. Each crystal was relaxed beforehand in r²SCAN+rVV10 in VASP. The learned potential PET-MAD ranked its faces and endings, and with D3 chose the arrangement, and but for magnetic metals and some other magnets set the film's thinning and inner displacements and each slab's far face, which DFT holds as they are. r²SCAN+rVV10 in our DFT code (PAW, 480 eV, dipole correction) relaxed up to 6 Å on each side of the interface, and the same atoms of each slab alone, for up to three pairs of endings. The values are those of the pair with the highest work of separation less the cost of its two cuts, which is the potential's less what the bare slabs gain in DFT. Band edges are those of the unstrained bulk crystals in HSE06, plus any spin–orbit shift from r²SCAN in VASP, lined up by the atoms' potentials in each slab's middle, and followed to the interface along any field there.", "check_against_measurements": {"summary": "The valence offsets were compared with published measurements on 103 pairs, whatever face was measured, and the conduction offsets on 40, many of them derived from measured gaps. They were 0.91 and 0.93 eV off (root mean square). Half of the valence offsets were within 0.38 eV, but 19 missed by over 1 eV, and the worst by 3.9 eV. Sorted afterwards, those with a face that is said to be made neutral by a partly filled plane, or with a warning of a field, did no better than predicting no change, and those with a gap of over 6 eV were about 1.2 eV off. The work and the dipole are unchecked. About a fifth of the library was added after this comparison: most of its magnets, ordered alloys and semimetals, every crystal of over 24 atoms, and those with Pr, Nd or a noble gas.", "properties": {"valence offset": {"bar": "missed, with a mean error in a change of 0.92 eV, against a bar of 0.35 and 1.76 for predicting no change", "least_change_taken_as_resolved": "0.95 eV"}, "conduction offset": {"bar": "missed, with a mean error in a change of 0.70 eV, against a bar of 0.35 and 1.42 for predicting no change", "least_change_taken_as_resolved": "0.95 eV"}}}, "warnings": ["Spin–orbit coupling may close or invert Ge₂Sb₂Te₅'s gap, which these edges don't allow for, so they may be out by a few tenths of an eV.", "Ge₂Sb₂Te₅ is a small ordered cell, which stands for a crystal whose mixed atoms are usually disordered. Its gap and band edges may differ from a random one's by a few tenths of an eV.", "Nothing tests how far the two crystals would react in time, or whether this interface could be grown. Other faces, endings or oxygen contents can give very different values."], "caution": "Some of these results are doubtful; see the notes after them.", "substrate": {"formula": "CdS", "space_group": "P6_3mc", "lattice_lengths_A": [4.149, 4.149, 6.761], "face": "(0001)A", "cells_in_the_ending": 4, "outer_planes_before_relaxing": "Cd₃, S₄ at 0.8 Å", "on_the_relaxed_bare_face": "each element's outermost atom lies at a depth of 0.0 Å for Cd and 0.1 Å for S", "hse06_gap_eV": 2.19, "r2scan_rvv10_gap_without_spin_orbit_coupling_eV": 1.59, "spin_orbit_coupling_included": true, "bare_ionisation_energy_eV": 6.08, "bare_electron_affinity_eV": 3.89}, "film": {"formula": "Ge2Sb2Te5", "space_group": "P-3m1", "lattice_lengths_A": [4.243, 4.243, 17.33], "face": "(0001)", "cells_in_the_ending": 1, "outer_planes_before_relaxing": "Te, Sb at 1.7 Å", "on_the_relaxed_bare_face": "each element's outermost atom lies at a depth of 0.0 Å for Te, 1.7 Å for Sb and 5.5 Å for Ge", "note": "The lattice lengths are the unstrained crystal's, and the bare levels the strained film's.", "hse06_gap_eV": 0.33, "r2scan_rvv10_gap_without_spin_orbit_coupling_eV": 0.37, "spin_orbit_coupling_included": true, "bare_ionisation_energy_eV": 4.57, "bare_electron_affinity_eV": 4.23}, "fit": "4 cells of Ge₂Sb₂Te₅(0001) on 4 of CdS(0001)A, with [2-1-10] along [11-20], in 59.6 Å² and 128 atoms; the film is strained by −2.2% and −2.2% in the plane and +2.4% along its normal", "values": {"valence_offset_eV": 0.97, "conduction_offset_eV": -0.89, "work_of_separation_J_per_m2": 0.37, "shortest_distance_across_A": 3.18, "interface_dipole_eV": -0.55, "alignment": "straddling (type I), with the lower conduction edge in Ge₂Sb₂Te₅ and the higher valence edge in Ge₂Sb₂Te₅"}, "standard_errors": {}, "definitions": {"valence_offset_eV": "The film's valence edge less the substrate's.", "conduction_offset_eV": "The film's conduction edge less the substrate's.", "work_of_separation_J_per_m2": "The energy to part the interface into two relaxed slabs, with the film still strained.", "shortest_distance_across_A": "The shortest distance between an atom of the substrate and one of the film.", "interface_dipole_eV": "How far joining raises the film's levels against the substrate's, from where a common vacuum level puts them."}, "search": ["the learned potential PET-MAD, with D3's dispersion, relaxed 32 placings of 2 pairs of endings, and has a work of separation of 0.40 J/m² for this one", "CdS(0001)A is made neutral by a partly filled outer plane, and ends, before relaxing and in 4 cells of its face, in Cd₃, S₄ at 0.8 Å", "Ge₂Sb₂Te₅ ends, before relaxing and in one cell of its face, in Te, Sb at 1.7 Å"], "other_endings": ["in the same DFT with CdS ending in S, Cd₄ at 2.5 Å, which ranks 0.10 J/m² behind: valence offset +1.50 eV, conduction offset −0.36 eV, dipole −0.59 eV and work of separation 0.31 J/m², with a bare ionisation energy of 6.66 eV for CdS and Te–Cd nearest across (its joined cell's furthest atom, of S, moved 2.68 Å; less sure, for a field in a slab, a rearranged joined cell and a rearranged bare slab)"], "bonding": "shortest distance across 3.18 Å (Te–Cd, the film's atom first); contacts within 1.17 times their covalent radii and 0.7 Å of both atoms' shortest: Te–Cd 5.0 per nm² at 3.18 Å", "structure": {"cell_A": [[8.298, 0.0, 0.0], [-4.149, 7.187, 0.0], [0.0, 0.0, 71.68]], "symbols": "Cd S S S S Cd Cd Cd Cd S S S S Cd Cd Cd Cd S S S S Cd Cd Cd Cd S S S S Cd Cd Cd Cd S S S S Cd Cd Cd Cd S S S S Cd Cd Cd Cd S S S S Cd Cd Cd Te Sb Te Ge Te Ge Te Sb Te Te Sb Te Ge Te Ge Te Sb Te Te Sb Te Ge Te Ge Te Sb Te Te Sb Te Ge Te Ge Te Sb Te Te Sb Te Ge Te Ge Te Sb Te Te Sb Te Ge Te Ge Te Sb Te Te Sb Te Ge Te Ge Te Sb Te Te Sb Te Ge Te Ge Te Sb Te", "substrate_atoms": 56, "positions_from_the_learned_potential_A": [[-0.06, 2.4, 7.27], [6.32, 1.29, 8.56], [4.14, 4.8, 8.2], [1.91, 1.29, 8.57], [-0.01, 4.65, 8.57], [2.19, 5.94, 9.22], [4.1, 2.54, 9.23], [-2.22, 5.96, 9.24], [-0.03, 2.43, 9.97], [2.07, 5.99, 11.84], [4.15, 2.39, 11.83], [-2.07, 5.99, 11.85], [0.0, 2.39, 12.34], [6.22, 1.2, 12.76], [4.15, 4.79, 12.76], [2.07, 1.2, 12.76], [-0.0, 4.79, 12.76], [6.22, 1.2, 15.3], [4.15, 4.79, 15.3], [2.07, 1.2, 15.3], [-0.0, 4.79, 15.3], [2.07, 5.99, 16.14], [4.15, 2.4, 16.14], [-2.07, 5.99, 16.14], [-0.0, 2.4, 16.14], [2.07, 5.99, 18.68], [4.15, 2.4, 18.68], [-2.07, 5.99, 18.68], [-0.0, 2.4, 18.68], [6.22, 1.2, 19.52], [4.15, 4.79, 19.52], [2.07, 1.2, 19.52], [-0.0, 4.79, 19.52], [6.22, 1.2, 22.06], [4.15, 4.79, 22.06], [2.07, 1.2, 22.06], [-0.0, 4.79, 22.06], [2.07, 5.99, 22.9], [4.15, 2.4, 22.9], [-2.07, 5.99, 22.9], [-0.0, 2.4, 22.9], [2.07, 5.98, 25.4], [4.17, 2.4, 25.45], [-2.08, 5.96, 25.45], [-0.02, 2.4, 25.45], [6.22, 1.14, 26.32], [4.1, 4.81, 26.31], [2.08, 1.2, 26.18], [0.04, 4.81, 26.31], [6.23, 0.98, 28.84], [3.97, 4.9, 28.84], [2.08, 1.2, 28.76], [0.19, 4.9, 28.84], [4.28, 2.47, 29.01], [-2.07, 5.85, 29.01], [-0.12, 2.47, 29.0], [0.02, 4.76, 64.41], [0.02, 7.15, 62.66], [2.09, 5.95, 60.6], [0.01, 4.75, 58.91], [0.01, 7.15, 57.15], [2.09, 5.95, 55.4], [0.01, 4.75, 53.7], [0.01, 7.15, 51.62], [2.09, 5.95, 49.88], [0.01, 4.75, 46.69], [0.01, 7.15, 44.94], [2.09, 5.95, 42.87], [0.01, 4.75, 41.17], [0.01, 7.15, 39.41], [2.09, 5.95, 37.66], [0.01, 4.76, 35.97], [0.06, 7.13, 33.89], [2.09, 5.96, 32.07], [4.17, 4.76, 64.41], [4.17, 7.15, 62.66], [-2.06, 5.95, 60.6], [4.16, 4.75, 58.91], [4.16, 7.15, 57.15], [-2.06, 5.95, 55.4], [4.16, 4.75, 53.7], [4.16, 7.15, 51.62], [-2.06, 5.95, 49.88], [4.16, 4.75, 46.69], [4.16, 7.15, 44.94], [-2.06, 5.95, 42.87], [4.16, 4.75, 41.17], [4.16, 7.15, 39.41], [-2.06, 5.95, 37.66], [4.16, 4.76, 35.97], [4.12, 7.13, 33.89], [-2.06, 5.95, 32.2], [2.09, 1.16, 64.41], [2.09, 3.56, 62.66], [4.16, 2.36, 60.6], [2.09, 1.16, 58.91], [2.09, 3.56, 57.15], [4.16, 2.36, 55.4], [2.09, 1.16, 53.7], [2.09, 3.56, 51.62], [4.16, 2.36, 49.88], [2.09, 1.16, 46.69], [2.09, 3.56, 44.94], [4.16, 2.36, 42.87], [2.09, 1.16, 41.17], [2.09, 3.56, 39.41], [4.16, 2.36, 37.66], [2.09, 1.16, 35.96], [2.09, 3.61, 33.89], [4.16, 2.36, 32.2], [6.24, 1.16, 64.41], [6.24, 3.56, 62.66], [0.01, 2.36, 60.6], [6.24, 1.16, 58.91], [6.24, 3.56, 57.15], [0.01, 2.36, 55.4], [6.24, 1.16, 53.7], [6.24, 3.56, 51.62], [0.01, 2.36, 49.88], [6.24, 1.16, 46.69], [6.24, 3.56, 44.94], [0.01, 2.36, 42.87], [6.24, 1.16, 41.17], [6.24, 3.56, 39.41], [0.01, 2.36, 37.66], [6.24, 1.16, 35.97], [6.24, 3.55, 33.93], [0.02, 2.36, 32.19]], "relaxed_positions_A": [[-0.06, 2.4, 7.27], [6.32, 1.29, 8.56], [4.14, 4.8, 8.2], [1.91, 1.29, 8.57], [-0.01, 4.65, 8.57], [2.19, 5.94, 9.22], [4.1, 2.54, 9.23], [-2.22, 5.96, 9.24], [-0.03, 2.43, 9.97], [2.07, 5.99, 11.84], [4.15, 2.39, 11.83], [-2.07, 5.99, 11.85], [0.0, 2.39, 12.34], [6.22, 1.2, 12.76], [4.15, 4.79, 12.76], [2.07, 1.2, 12.76], [0.0, 4.79, 12.76], [6.22, 1.2, 15.3], [4.15, 4.79, 15.3], [2.07, 1.2, 15.3], [0.0, 4.79, 15.3], [2.07, 5.99, 16.14], [4.15, 2.4, 16.14], [-2.07, 5.99, 16.14], [0.0, 2.4, 16.14], [2.07, 5.99, 18.68], [4.15, 2.4, 18.68], [-2.07, 5.99, 18.68], [0.0, 2.4, 18.68], [6.22, 1.2, 19.52], [4.15, 4.79, 19.52], [2.07, 1.2, 19.52], [0.0, 4.79, 19.52], [6.22, 1.2, 22.06], [4.15, 4.79, 22.06], [2.07, 1.2, 22.06], [0.0, 4.79, 22.06], [2.07, 5.99, 22.9], [4.15, 2.4, 22.9], [-2.07, 5.99, 22.9], [0.0, 2.4, 22.9], [2.07, 5.99, 25.39], [4.18, 2.41, 25.45], [-2.08, 5.96, 25.45], [-0.02, 2.41, 25.45], [6.22, 1.14, 26.32], [4.1, 4.82, 26.32], [2.08, 1.2, 26.2], [0.04, 4.81, 26.32], [6.24, 0.97, 28.85], [3.96, 4.9, 28.85], [2.09, 1.19, 28.77], [0.2, 4.89, 28.84], [4.29, 2.47, 29.01], [-2.07, 5.84, 29.0], [-0.12, 2.46, 29.0], [0.0, 4.77, 64.42], [0.01, 7.16, 62.67], [2.08, 5.97, 60.61], [-0.0, 4.76, 58.91], [-0.0, 7.16, 57.16], [2.07, 5.96, 55.4], [-0.0, 4.77, 53.71], [-0.0, 7.16, 51.63], [2.07, 5.96, 49.89], [-0.0, 4.77, 46.69], [0.0, 7.16, 44.95], [2.07, 5.96, 42.87], [-0.0, 4.76, 41.18], [-0.0, 7.16, 39.42], [2.07, 5.96, 37.67], [0.02, 4.76, 35.96], [0.03, 7.14, 33.89], [2.1, 5.95, 32.08], [4.15, 4.77, 64.42], [4.16, 7.16, 62.67], [-2.07, 5.97, 60.61], [4.15, 4.76, 58.91], [4.15, 7.16, 57.16], [-2.08, 5.96, 55.4], [4.15, 4.77, 53.71], [4.15, 7.16, 51.63], [-2.08, 5.96, 49.89], [4.15, 4.77, 46.69], [4.15, 7.16, 44.95], [-2.08, 5.96, 42.87], [4.15, 4.76, 41.18], [4.15, 7.16, 39.42], [-2.08, 5.96, 37.67], [4.17, 4.76, 35.96], [4.11, 7.14, 33.89], [-2.05, 5.95, 32.19], [2.08, 1.18, 64.42], [2.08, 3.57, 62.67], [4.15, 2.37, 60.61], [2.07, 1.17, 58.91], [2.07, 3.57, 57.16], [4.15, 2.37, 55.4], [2.07, 1.17, 53.71], [2.07, 3.57, 51.63], [4.15, 2.37, 49.89], [2.07, 1.17, 46.69], [2.08, 3.57, 44.95], [4.15, 2.37, 42.87], [2.07, 1.17, 41.18], [2.07, 3.57, 39.42], [4.15, 2.37, 37.67], [2.09, 1.16, 35.97], [2.07, 3.61, 33.89], [4.17, 2.36, 32.19], [6.23, 1.18, 64.42], [6.23, 3.57, 62.67], [0.0, 2.37, 60.61], [6.22, 1.17, 58.91], [6.22, 3.57, 57.16], [-0.0, 2.37, 55.4], [6.22, 1.17, 53.71], [6.22, 3.57, 51.63], [-0.0, 2.37, 49.89], [6.22, 1.17, 46.69], [6.22, 3.57, 44.95], [-0.0, 2.37, 42.87], [6.22, 1.17, 41.18], [6.22, 3.57, 39.42], [-0.0, 2.37, 37.67], [6.24, 1.16, 35.96], [6.22, 3.57, 33.94], [0.02, 2.36, 32.18]], "largest_force_eV_per_A": 0.022}, "notes_on_the_results": {"warnings": ["The slab of CdS carries a field, by which its levels are put 0.22 eV higher at the interface than in its middle. The values are less sure for that.", "CdS's bare levels, and so the dipole, are those of its partly filled plane, and may be far from a real surface's. So may the line-up, where the crystals hardly bond."]}, "run_times": ["structure search with the learned potential PET-MAD and D3 (128 atoms): 344 s on 16 vCPUs (AMD EPYC).", "r²SCAN+rVV10 potentials and edges of a bulk crystal in our DFT code, 2 runs (4 to 9 atoms): 5 to 9 s each on 16 vCPUs (AMD EPYC, Intel Xeon).", "HSE06 band edges of a bulk crystal in our DFT code, 2 runs (4 to 9 atoms): 17 to 23 s each on 16 vCPUs (AMD EPYC, Intel Xeon).", "r²SCAN+rVV10 relaxation of a slab in our DFT code, 5 runs (56 to 128 atoms): 24 to 346 s each on 16 vCPUs (AMD EPYC, Intel Xeon).", "r²SCAN+rVV10 single point of a slab in our DFT code, 5 runs (56 to 128 atoms): 68 to 575 s each on 16 vCPUs (AMD EPYC, Intel Xeon)."]}